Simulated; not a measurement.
{"series": "Single impacts of Ar at 15 eV on bare faces of the class: group IV, along the normal, aimed at a point 0.1 Å from the middle of the widest gap between the top atoms", "what_changes": "the material or face, and with it the cell", "about": "These values are gathered from the members' own records, and the series may have further members that aren't given here. A pair of members is compared in the methods that have both. The methods disagree on it if two put it in opposite orders, each by more than any stated margin, and it's otherwise too close to tell if one is within that margin. Signs are counted likewise. A percentage is null where the mean size is within the margin. Agreement between methods doesn't show that they're right.", "quantities": [{"quantity": "the share of its energy that the projectile takes away, in %", "methods_and_checks": ["Each value is from one trajectory of a neutral atom into a slab at rest, by Born–Oppenheimer dynamics in VASP in the functional that is named. It hasn't been checked against measurements. The periodic cells are small, which can change what leaves and the damage. Such cells were tested against much larger ones with Ar, on a learned potential. Where either cell lost an atom off its top, both lost as many in about 70%. The counts of broken bonds differed by 28% of their mean. Bonds are judged by distance."], "members": [{"member": "bare Ge(100), with buckled dimers (p(2×2))", "note": "In r²SCAN: The Ar is reflected, and keeps 3.08 eV (20.5% of its energy). Nothing else leaves within 574 fs. No bond is left broken or new.", "r²SCAN": 20.5}, {"member": "bare Si(100), with buckled dimers (p(2×2))", "note": "In r²SCAN: The Ar is reflected, and keeps 0.47 eV (3.1% of its energy). Nothing else leaves within 702 fs. No bond is left broken or new. Its own record lists a doubt.", "r²SCAN": 3.1}, {"member": "bare Si₀.₅Ge₀.₅(100), with buckled dimers (p(2×2))", "note": "In r²SCAN: The Ar is reflected, and keeps 5.35 eV (35.7% of its energy). Nothing else leaves within 335 fs. No bond is left broken or new.", "r²SCAN": 35.7}]}, {"quantity": "the projectile's greatest depth beneath the host's highest atom, in Å", "methods_and_checks": ["Each value is from one trajectory of a neutral atom into a slab at rest, by Born–Oppenheimer dynamics in VASP in the functional that is named. It hasn't been checked against measurements."], "members": [{"member": "bare Ge(100), with buckled dimers (p(2×2))", "r²SCAN": 1.37}, {"member": "bare Si(100), with buckled dimers (p(2×2))", "note": "Its own record lists a doubt.", "r²SCAN": 1.5}, {"member": "bare Si₀.₅Ge₀.₅(100), with buckled dimers (p(2×2))", "r²SCAN": 1.42}]}, {"quantity": "the greatest kinetic energy of any of the slab's atoms, in eV", "methods_and_checks": ["Each value is from one trajectory of a neutral atom into a slab at rest, by Born–Oppenheimer dynamics in VASP in the functional that is named. It hasn't been checked against measurements."], "members": [{"member": "bare Ge(100), with buckled dimers (p(2×2))", "r²SCAN": 4.37}, {"member": "bare Si(100), with buckled dimers (p(2×2))", "note": "Its own record lists a doubt.", "r²SCAN": 3.55}, {"member": "bare Si₀.₅Ge₀.₅(100), with buckled dimers (p(2×2))", "r²SCAN": 2.75}]}, {"quantity": "the potential energy at the step with the greatest force on the projectile, in eV", "methods_and_checks": ["Single points in VASP on structures from one r²SCAN trajectory for each member, counted from the slab at rest and the projectile far away. All the methods share those structures, and what an impact leaves is partly chance, so their agreement doesn't make a jump between members a trend. No such energy has been checked against a measurement."], "members": [{"member": "bare Ge(100), with buckled dimers (p(2×2))", "r²SCAN": 10.8, "r²SCAN+rVV10": 10.59, "PBEsol": 9.94, "RPBE": 11.36}, {"member": "bare Si(100), with buckled dimers (p(2×2))", "note": "Its own record lists a doubt.", "r²SCAN": 9.28, "r²SCAN+rVV10": 9.09, "PBEsol": 8.46, "RPBE": 9.72}, {"member": "bare Si₀.₅Ge₀.₅(100), with buckled dimers (p(2×2))", "r²SCAN": 10.04, "r²SCAN+rVV10": 9.83, "PBEsol": 9.21, "RPBE": 10.58}], "agreement": {"margin": 0.2, "all methods": {"on_each_member's_sign": {"agree": 3, "disagree": 0}, "on_each_pair's_order": {"agree": 3, "disagree": 0}}, "r²SCAN+rVV10 against r²SCAN": {"on_each_member's_sign": {"agree": 3, "disagree": 0}, "on_each_pair's_order": {"agree": 3, "disagree": 0}, "mean_difference": -0.203, "mean_absolute_difference_as_percent_of_the_mean_size": 2.0, "mean_absolute_difference_in_changes_between_members_as_percent_of_their_mean_size": 1.3}, "PBEsol against r²SCAN": {"on_each_member's_sign": {"agree": 3, "disagree": 0}, "on_each_pair's_order": {"agree": 3, "disagree": 0}, "mean_difference": -0.837, "mean_absolute_difference_as_percent_of_the_mean_size": 8.3, "mean_absolute_difference_in_changes_between_members_as_percent_of_their_mean_size": 2.6}, "RPBE against r²SCAN": {"on_each_member's_sign": {"agree": 3, "disagree": 0}, "on_each_pair's_order": {"agree": 3, "disagree": 0}, "mean_difference": 0.513, "mean_absolute_difference_as_percent_of_the_mean_size": 5.1, "mean_absolute_difference_in_changes_between_members_as_percent_of_their_mean_size": 7.9}}}]}